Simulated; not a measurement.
{"property": "how strain changes a point defect's energies", "host": "rock-salt MgO", "formula": "MgO", "defect": "F on a site of O", "symbol": "F_O", "method": "Plane-wave PAW DFT, in a supercell of 160 sites with one k-point away from Γ, Gaussian smearing of 0.01 eV and no symmetry, at 0 K and without vibrations, dispersion or spin–orbit coupling. Each charge starts from its own lowest site, structure and spin, which a search of many sites, rebonded shapes and random moves had found in r²SCAN and HSE06, without strain and with an older build. HSE06 relaxed the atoms to 0.005 eV/Å without strain, and to 0.01 at each strain of the series. DD-r²SCAN and r²SCAN each moved the atoms again, without strain. Each method has its own lattice and elastic constants, and its cutoff's middle is 510 eV in HSE06, 570 eV in DD-r²SCAN and 570 eV in r²SCAN. DD-r²SCAN is a dielectric-dependent global hybrid on r²SCAN, whose 33.3% of exact exchange is the inverse of r²SCAN's optical permittivity. G₀W₀ gives only the slope of the host's gap, on r²SCAN's orbitals and lattice and among 6×6×6 k-points. Each relaxed cell was searched for lower electronic states. A strained one starts from the unstrained structure and magnetic order, so another form may come lower under strain. Dipoles come from the stress less the perfect supercell's, averaged over the defect's own symmetry. Charged formation energies have Kumagai and Oba's correction, with r²SCAN's static permittivity and its slope in the strain. Their dipoles take the band edge's own slope, in place of the program's estimated offset.", "known_error": "Against measurements, and as a share of their mean size, HSE06 missed the volumes of 12 dopants in Si, Ge, GaAs and diamond by 20% on average, the pressure shifts of 16 levels in Si, Ge, GaAs and InP by 19%, and the traceless dipoles of 6 defects in Si and diamond by 26%, with every clear sign right. Most of those levels' shifts are largely the band's own. No other host was checked, and so no oxide or nitride.", "definitions": "Strain and stress are positive in tension. The conventional cell's a lies along x and its b in the plane of x and y, and tensors are listed as xx, yy, zz, yz, xz and xy. The elastic dipole is minus the formation energy's slope in the strain, with the atoms' chemical potentials fixed. The relaxation volume is that energy's slope in the pressure, where 1 Å³ is 6.24 meV/GPa. It's the crystal's change of volume at a fixed number of sites. An atom's listed neighbours are only its nearest, and may leave out bonds that are over about a tenth longer. A charged defect's values depend on where its electrons go, and have the Fermi level tied to the valence band's top unless they name the conduction band. Where a strain splits either edge, dipoles and slopes take its mean, while the series takes the highest valence state and the lowest conduction one. Under biaxial strain the crystal is a film on the named plane with a free face, and under uniaxial stress a bar along the named direction with free sides, both by linear elasticity.", "notes": [], "host_crystal": {"space_group": "Fm-3m", "a_b_c_Å": {"HSE06": [4.202, 4.202, 4.202], "DD-r²SCAN": [4.166, 4.166, 4.166], "r²SCAN": [4.204, 4.204, 4.204]}, "volume_per_atom_Å3": {"HSE06": 9.27, "DD-r²SCAN": 9.04, "r²SCAN": 9.29}, "bulk_modulus_GPa": {"HSE06": 167, "DD-r²SCAN": 181, "r²SCAN": 167}, "elastic_constants_in_HSE06_GPa": {"C11": 306, "C12": 97, "C44": 155}, "band_gap_eV": {"HSE06": 6.55, "DD-r²SCAN": 8.94, "r²SCAN": 5.69}, "gap_under_pressure_meV_per_GPa": {"HSE06": 64.5, "DD-r²SCAN": 64.7, "r²SCAN": 61.2, "G₀W₀": 73.0}, "dipole_to_add_per_unit_charge_for_the_conduction_band_in_HSE06_eV": [10.8, 10.8, 10.8, 0.0, 0.0, 0.0]}, "states": [{"charge": 1, "net_spin_μB": 0, "structure_in_HSE06": {"point_group_within_0.1_Å": "m-3m", "in_words": "One F has 6 Mg at 2.21 Å, and lies on a site of O, which in the perfect crystal has 6 neighbours at a mean 2.10 Å.", "nearest_atoms_Å": ["F 0.00 0.00 0.00", "Mg 2.21 0.00 0.00", "Mg -2.21 0.00 0.00", "Mg 0.00 2.21 0.00", "Mg 0.00 0.00 2.21", "Mg 0.00 0.00 -2.21", "Mg 0.00 -2.21 0.00"]}, "Bader_charges_and_volumes_in_HSE06": "F -0.96 e and 12.3 Å³; the perfect host's Mg +1.74 e and 4.5 Å³; the perfect host's O -1.74 e and 14.1 Å³", "elastic_dipole_eV": {"HSE06": [2.1, 2.1, 2.1, 0.0, 0.0, 0.0], "DD-r²SCAN": [1.9, 1.9, 1.9, 0.0, 0.0, 0.0], "r²SCAN": [2.1, 2.1, 2.1, 0.0, 0.0, 0.0]}, "relaxation_volume_Å3": {"HSE06": 2.0, "DD-r²SCAN": 1.7, "r²SCAN": 2.1}, "relaxation_volume_with_the_Fermi_level_at_the_conduction_band_Å3": {"HSE06": 12.4, "DD-r²SCAN": 12.1, "r²SCAN": 11.9}, "slopes_of_the_formation_energy": {"meV_per_%_of_biaxial_strain": {"(0 0 1)": {"HSE06": -29, "DD-r²SCAN": -27, "r²SCAN": -30}}, "meV_per_%_of_strain_under_uniaxial_stress": {"[1 1 0]": {"HSE06": -14, "DD-r²SCAN": -13, "r²SCAN": -14}}}}], "agreement_of_the_methods": "Each of the defect's volumes and slopes has 3 methods. Of the 4 that aren't close to zero, they agree on every sign, and their range is a median 9% of the largest size.", "series_in_HSE06": {"hydrostatic_pressure": {"volume_change_%": [-1.5, 0.0, 1.5], "pressure_GPa": [2.59, 0.0, -2.42], "band_gap_eV": [6.718, 6.554, 6.395], "charge_+1": {"change_in_formation_energy_meV": [32, 0, -32], "the_same_at_the_conduction_band_meV": [195, 0, -191], "mean_distance_from_F_to_its_6_nearest_Mg_Å": [2.195, 2.208, 2.222]}}, "biaxial_strain_on_(0 0 1)": {"strain_%": [-2.0, -1.0, 0.0, 1.0, 2.0], "stress_GPa": [-7.76, -3.63, 0.0, 3.2, 6.02], "volume_change_per_unit_strain": 1.36, "band_gap_eV": [6.792, 6.671, 6.554, 6.392, 6.232], "rise_of_the_valence_top_beyond_its_mean_slope_meV": [51, 29, 0, 15, 28], "charge_+1": {"change_in_formation_energy_meV": [104, 56, 0, -15, -34], "the_same_at_the_conduction_band_meV": [342, 173, 0, -177, -356], "mean_distance_from_F_to_its_6_nearest_Mg_Å": [2.185, 2.197, 2.208, 2.221, 2.233]}}, "uniaxial_stress_along_[1 1 0]": {"strain_%": [-1.0, 0.0, 1.0], "stress_GPa": [-3.36, 0.0, 3.15], "volume_change_per_unit_strain": 0.65, "band_gap_eV": [6.59, 6.554, 6.438], "rise_of_the_valence_top_beyond_its_mean_slope_meV": [33, 0, 45], "charge_+1": {"change_in_formation_energy_meV": [46, 0, 31], "the_same_at_the_conduction_band_meV": [81, 0, -86], "mean_distance_from_F_to_its_6_nearest_Mg_Å": [2.203, 2.208, 2.214]}}}, "run_times": ["HSE06 relaxation and search for lower states of the perfect supercell, in the DFT code (160 atoms): 27 s on one H100.", "HSE06 relaxation and search for lower states, in the DFT code (160 atoms): 22 s on one H200.", "HSE06 relaxations and searches for lower states under strain of the perfect supercell, in the DFT code (160 atoms): 40 s on one H100.", "HSE06 relaxations and searches for lower states under strain of the perfect supercell, in the DFT code, 2 runs (160 atoms): 38 to 82 s each on one H200.", "HSE06 relaxations and searches for lower states under strain, in the DFT code (160 atoms): 131 s on one H200.", "DD-r²SCAN relaxation and search for lower states of the perfect supercell, in the DFT code (160 atoms): 33 s on one H200.", "DD-r²SCAN relaxation and search for lower states, in the DFT code (160 atoms): 31 s on one H200.", "r²SCAN relaxation and search for lower states of the perfect supercell, in the DFT code (160 atoms): 104 s on 8 vCPUs (AMD EPYC).", "r²SCAN relaxation and search for lower states, in the DFT code (160 atoms): 76 s on 8 vCPUs (AMD EPYC)."]}